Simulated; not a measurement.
{"title": "Electromigration barriers: the divacancy in Pd2Si", "crystal": {"formula": "Pd2Si", "structure": "Fe2P type", "space group": "P-62m (189)"}, "method": "Plane-wave PAW DFT in our DFT code, in a periodic cell of 162 sites, at the perfect crystal's lattice at 0 K, with no spin–orbit coupling or zero-point energy. The learned potential PET-MAD proposed the starting structures, and gives none of the values. Structures and vibrations are r²SCAN's, without spin, with 0.25 eV of Gaussian smearing and k-points about 0.19 Å⁻¹ apart. Energies are single points on an interpolated mesh that is three times as fine, extrapolated from 0.15 eV of smearing to none, each with a search for lower electronic and magnetic states at 0.32 Å⁻¹. PBEsol and RPBE take those structures, scaled to their own volumes of the crystal. The smooth cutoff's middle is 390 eV in r²SCAN and 360 eV in the others. Each energy is corrected to zero pressure, by r²SCAN's stress and bulk modulus. In our usual cell, of 108 sites, the defect came too near its own image, so the whole search was repeated in this wider one. Forms or routes that had seemed lower in a narrower cell were then tried in this one by DFT, where they fitted, which gave nothing lower by over 0.03 eV (in runs that aren't listed here). The runs below include every cell's, and our tests of size began from the usual cells. The chemical potentials, and the isolated defects of its binding energy, come from a bulk cell of 108 sites. The vibrations of form 2, form 3, form 6, the saddle of hop 3 and the saddle of hop 5 were run separately, in 394 minutes on an H100, and aren't among its listed runs.", "lab_check": "This method missed its lab check. The main method differed from the measured values of 12 energies of vacancies' formation and migration by 12% on average; 5 elements' activation energies of self-diffusion by 3% on average; 5 elements' diffusion coefficients at high temperatures by a factor of 6.9 on average (all too low); 7 tracers' activation energies in compounds by 27% on average (5 too high); and 4 tracers' diffusion coefficients in compounds by a factor of 110 on average (all too low). Those are in Al, Co, Cu, Mo, MoSi2, Ni2Si, Ni3Al, NiAl, TiAl and W, and we found no firm value for Ru, Rh or Ir. Only the compounds' tracers were outside our limits. Compounds were taken as exactly stoichiometric, though a slight excess of one element can move their energies by more than these misses.", "our_tests": "In r²SCAN, in five or six crystals of high symmetry, cells of over twice the size moved 24 single defects' formation energies by 2% on average (0.13 eV at most), and 10 vacancies' barriers by 2% (0.08 eV). One of those cells' 9 searches for an interstitial missed its lowest form, by 0.2 eV. Denser k-points moved such energies by under 1% on average, and prefactors by up to threefold. A second search, on another potential, repeated 20 of 20 defects' barriers, and VASP's single points differed on 13 by under 1% on average (0.04 eV at most). A search can still miss a lower form or route. ", "about": "As this defect travels it carries 1 Pd atom the other way and 1 Si atom the other way. A migration barrier is the highest saddle of the lowest route found on which the defect advances without end, over the lowest form that has the same atoms, which needn't lie on that route. How much it carries depends on its number too, so the activation energy adds its formation energy, with atoms taken from or given to the bulk. That is an effective energy at 300 °C, with the chemical potentials that the bulk's single defects set at the exact composition. Rates are from classical harmonic transition-state theory, with the forms in equilibrium with each other, and are poor for barriers under about 0.15 eV. All methods use r²SCAN's vibrations of all the free atoms, in which any mode under 0.3 THz counts as that, but for a saddle's unstable one. Diffusion is that of a walk on the listed hops. A hop with no prefactor of its own takes that of r²SCAN's limiting one, and a form with no vibrations of its own takes the entropy of r²SCAN's lowest. The walk's count of parallel paths can be threefold off. The temperatures stand for a working chip, an accelerated test and the hottest step in making its wiring, at zero pressure. The current's force isn't calculated here. Lengths are in Å, volumes in Å³, charges in e and moments in μB. Directions have three indices. Bader charges are rough, and are left out where the program found their basins unstable.", "search": {"about": "The potential tried hops of near atoms of either element into an empty site, and of two in a chain where one alone fell back. The defect had to stay within about 5 Å across, with at most three further misplaced atoms or empty sites. It sought no saddle over 7 eV. r²SCAN screened the likely hops by single points, and refined the lowest routes by climbing-image elastic bands.", "on the potential": {"forms": 43, "elastic bands": 407}}, "effective formation energy of its lowest form, eV": {"spread": "0.69 eV, or 30% of their mean size"}, "supercell": [[0.0, -11.2088, 0.0], [9.7071, 5.6044, 0.0], [0.0, 0.0, 21.0072]], "forms, with energies over each method's lowest": [{"form": 1}, {"form": 2}, {"form": 3}, {"form": 4}, {"form": 5}, {"form": 6}, {"form": 7}], "hops, with energies likewise": [{"hop": 1, "from form": 2, "to form": 5, "moves": ["Si goes 1.73 Å, from Si's site to off the sites", "Si goes 1.35 Å along about ⟨001⟩, from off the sites to Si's site"], "note": "To within 0.15 Å, its saddle is also that of hop 2, and they share its rate in the diffusion."}, {"hop": 2, "from form": 2, "to form": 4, "moves": ["Si goes 1.71 Å, from Si's site to off the sites", "Si goes 1.2 Å along about ⟨001⟩"], "note": "To within 0.15 Å, its saddle is also that of hop 1, and they share its rate in the diffusion."}, {"hop": 3, "from form": 6, "to form": 3, "moves": ["Si goes 3.08 Å along about ⟨001⟩, from Si's site to Si's site", "Si goes 2.06 Å along about ⟨001⟩, from Si's site to off the sites", "Si goes 1.11 Å along about ⟨001⟩, from Si's site to off the sites"]}, {"hop": 4, "from form": 4, "to form": 3, "moves": ["Si goes 2.38 Å along about ⟨001⟩, from off the sites to Si's site", "Pd goes 2.26 Å, from Pd's site to Pd's site", "Si goes 1.87 Å along about ⟨001⟩, from Si's site to off the sites", "Si goes 1.8 Å, from off the sites to Si's site", "Si goes 1.14 Å along about ⟨001⟩, from Si's site to off the sites"]}, {"hop": 5, "from form": 6, "to form": 6, "moves": ["Pd goes 4.08 Å along about ⟨2-10⟩, from Pd's site to Pd's site", "Si swings aside and back", "Si swings aside and back"]}, {"hop": 6, "from form": 6, "to form": 7, "moves": ["Si goes 1.91 Å along about ⟨110⟩, from Si's site to Pd's site", "Pd goes 0.67 Å"]}], "directions": {"in the basal plane": {"migration barrier, eV": {"spread": "0.10 eV, or 12% of their mean size"}, "activation energy, with its formation, eV": {"spread": "0.77 eV, or 25% of their mean size"}, "rates": {"prefactor with thermal expansion, as used, THz": 33.0, "log10 of the passages over one such saddle each way, per second, over the number of defects in the lowest form": {"100 °C": {"spread": 3.9}, "300 °C": {"spread": 4.0}, "400 °C": {"spread": 4.0}}}, "doubts": ["Some of these results are doubtful; see the notes after them."], "notes_on_the_results": {"doubts": ["Hop 5's Vineyard prefactor from form 1 is 0.011 THz, about a hundredfold or more from our hops' median. With thermal expansion, as used, that hop's prefactor from that form is 0.29 THz. We haven't tested whether the harmonic approximation holds there, so the rates or diffusion that rest on it, in r²SCAN, may be far off.", "Hop 5's Vineyard prefactor from form 6 is 5.1e-05 THz, about a hundredfold or more from our hops' median. With thermal expansion, as used, that hop's prefactor from that form is 0.0026 THz. We haven't tested whether the harmonic approximation holds there, so the rates or diffusion that rest on it, in r²SCAN, PBEsol and RPBE, may be far off."]}}, "along c": {"migration barrier, eV": {"spread": "0.16 eV, or 33% of their mean size"}, "activation energy, with its formation, eV": {"spread": "0.85 eV, or 30% of their mean size"}, "rates": {"doubt": "This prefactor is under a hundredth of our hops' median, as the saddle stiffens the fixed cell's vibrations. We haven't tested whether the harmonic approximation holds there, so these rates may be far off.", "prefactor with thermal expansion, as used, THz": 0.17, "log10 of the passages over one such saddle each way, per second, over the number of defects in the lowest form": {"100 °C": {"spread": 4.0}, "300 °C": {"spread": 3.3}, "400 °C": {"spread": 3.2}}}, "doubts": ["Some of these results are doubtful; see the notes after them."], "notes_on_the_results": {"doubts": ["Hop 4's Vineyard prefactor from form 6 is 0.00025 THz, about a hundredfold or more from our hops' median. With thermal expansion, as used, that hop's prefactor from that form is 0.0015 THz. We haven't tested whether the harmonic approximation holds there, so the rates or diffusion that rest on it, in r²SCAN, PBEsol and RPBE, may be far off."]}}}, "doubts": ["No wider cell was run, for its cost.", "Some of these results are doubtful; see the notes after them."], "notes_on_the_results": {"doubts": ["The potential's search left paths untried or unsettled that might be lower in the basal plane.", "Its lowest form, or one on its route, disturbs atoms half a cell apart, and so feels its own image. A larger cell could change its energies by more than in our tests. ", "The crystal distorts easily: one vacancy or antisite can shift half of the bulk cell's atoms by about 0.08 Å or more, so its defects' energies and entropies may depend on the cell more than most crystals' do.", "The perfect crystal is close to unstable: its cell's softest vibration, of 0.4 THz, goes to 0.8i THz when its lengths grow by 1%. So its harmonic entropies and prefactors, and the numbers of defects and rates that rest on them, may be off tenfold or more."]}, "run_times": ["r²SCAN relaxation of the crystal, and its stresses in each functional, in our DFT code (9 atoms): 95 s on 16 vCPUs (AMD EPYC).", "r²SCAN relaxation in our DFT code (108 atoms): 14 s on 16 vCPUs (AMD EPYC).", "r²SCAN single point, with a search for lower electronic states, in our DFT code, 43 runs (106 to 162 atoms): 22 to 46 s each on one H200.", "PBEsol single point, with a search for lower electronic states, in our DFT code, 44 runs (106 to 162 atoms): 15 to 32 s each on one H200.", "RPBE single point, with a search for lower electronic states, in our DFT code, 44 runs (106 to 162 atoms): 15 to 29 s each on one H200.", "r²SCAN vibrations in our DFT code, 16 runs (106 to 162 atoms): 31 to 5,431 s each on one H200.", "search for forms and paths on a learned potential, 3 runs (106 to 160 atoms): 7,082 to 12,018 s each on 16 vCPUs (AMD EPYC).", "r²SCAN single points on proposed structures in our DFT code, 7 runs (106 atoms): 124 to 501 s each on 16 vCPUs (AMD EPYC).", "r²SCAN relaxation in our DFT code, 30 runs (106 to 162 atoms): 10 to 24 s each on one H200.", "r²SCAN climbing-image elastic band in our DFT code, 29 runs (106 to 160 atoms): 39 to 145 s each on one H200.", "r²SCAN climbing-image elastic band in our DFT code (106 atoms): 37 s on one H100.", "r²SCAN single point, with a search for lower electronic states, in our DFT code (106 atoms): 29 s on one H100.", "r²SCAN single points on proposed structures in our DFT code, 13 runs (133 to 160 atoms): 11 to 35 s each on one H200.", "r²SCAN single points on proposed structures in our DFT code (133 atoms): 21 s on one H100."]}